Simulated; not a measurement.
{"formula": "Sr2Ni6B", "space_group": "Fm-3m", "property": "magnetic ground state among collinear orders", "method": {"name": "r²SCAN", "program": "dft", "known_error": "On metals of V to Ni other than oxides and halides in our tests, it told rightly whether a magnet has a net moment or is an antiferromagnet in 82 of 96, made strong magnets' net moments 14% too large on average, and gave moments to 13 of 22 that have no magnetic order. Its competing phases and elements may have used any of our builds. Put on one zero, their energies agreed within 0.13 meV per atom in nine of ten, but about one magnetic run in fifty ended in another state."}, "structure": {"cell": {"a": 7.937}, "sites": [["Sr", "8c", 0.25, 0.25, 0.25], ["Ni", "24e", 0.2597, 0, 0], ["B", "4a", 0, 0, 0]], "relaxed_in": "r²SCAN", "starting_structure": "a guess, made by putting other elements into a known structure and scaling its cell"}, "values": {"magnetic_order": "none", "kind_of_order_is_decided_in_this_method": true, "net_moment_μB_per_formula_unit": 0.0}, "ground_state": {"method": "r²SCAN", "program": "dft", "energy_above_hull_meV_per_atom": 297}, "notes_on_the_results": {"notes": ["No lower state came from starting with parallel spins."]}}